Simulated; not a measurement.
{"formula": "Hf6GeSb2", "space_group": "P-62m", "property": "orbital make-up of the electronic states", "method": {"name": "r²SCAN, with Löwdin's projections of the states", "program": "our DFT code", "known_error": "In our tests on 61 crystals, our DFT code and VASP agreed within 0.05 eV on a centre and 1 point on a share nine times in ten, but another choice of orbitals often changes a share by 10 to 60% of itself, and typically moves a centre by 0.1 eV, or by 0.3 for an early metal's d and 0.7 for a metal's p."}, "notes": ["Our DFT code projects the states on free atoms' orbitals, made orthogonal by Löwdin's method, and our own script averages over energy, so counts and shares are approximate.", "A shell's centre is the mean energy of the middle 80% of its filled states, over all its element's atoms, and its marks are the means around their 10% and 90% points. Its count includes its share of the bonds, so a formally empty shell has one too.", "Energies are from the Fermi level, and states are counted down to −17 eV. A shell may have gaps between its marks, so its centre is a mean and needn't be a level. Weight in a distant band can pull a mark far out, and the centre too.", "Densities of states are of both spins, and are converged to about 5%, except beside narrow peaks and in dips. Those at the Fermi level are averaged over about 0.1 eV, so beside a steep edge they take in its tail.", "The rest of the states lies in shells that aren't named, such as most elements' outer s, or in no orbital, as between the atoms. Most metals' empty p shells aren't projected on, so their neighbours' counts and shares take in part of that weight.", "These states are calculated without spin–orbit coupling, which would split Hf 5d and Sb 5p."], "values": {"filled_shells": {"Hf 5d": {"electrons_per_atom": 3.2, "centre_eV": -2.35, "lower_mark_eV": -6.5, "upper_mark_eV": -0.7}, "Ge 4s": {"electrons_per_atom": 1.2, "centre_eV": -9.94, "lower_mark_eV": -10.4, "upper_mark_eV": -7.3}, "Ge 4p": {"electrons_per_atom": 3.0, "centre_eV": -3.82, "lower_mark_eV": -5.7, "upper_mark_eV": -2.3}, "Sb 5s": {"electrons_per_atom": 1.4, "centre_eV": -10.99, "lower_mark_eV": -11.8, "upper_mark_eV": -8.6}, "Sb 5p": {"electrons_per_atom": 3.6, "centre_eV": -4.38, "lower_mark_eV": -6.1, "upper_mark_eV": -2.5}}, "states_at_the_fermi_level_per_eV_per_atom": 0.3, "mean_states_per_eV_per_atom_in_ranges_from_the_fermi_level": {"−1.5 to 0 eV": 0.6, "−0.3 to 0 eV": 0.28, "0 to 0.3 eV": 0.49, "0 to 1.5 eV": 0.68}, "shares_at_the_fermi_level_percent": {"Hf 5d": 86, "Sb 5p": 4, "Ge 4p": 2, "the rest": 8}, "states_at_the_fermi_level_per_eV_per_atom_of_its_element": {"Hf 5d": 0.38, "Ge 4s": 0.008, "Ge 4p": 0.047, "Sb 5s": 0.004, "Sb 5p": 0.053}}, "structure": {"cell": {"a": 7.474, "c": 3.902}, "sites": [["Hf", "3f", 0.3979, 0, 0], ["Hf", "3g", 0.7558, 0, 0.5], ["Ge", "1a", 0, 0, 0], ["Sb", "2d", "1/3", "2/3", 0.5]], "relaxed_in": "r²SCAN", "starting_structure": "a guess, made by putting other elements into another crystal's structure, and relaxing or resizing it with learned potentials"}, "ground_state": {"method": "r²SCAN", "program": "our DFT code", "energy_above_hull_meV_per_atom": 0, "magnetic_order": "none"}, "notes_on_the_results": {"notes": ["Within 1.5 eV of the Fermi level the density of states, per eV and atom and averaged over about 0.1 eV, is highest (1.60) at the lower end of that range. Within 1.5 eV of the Fermi level it is lowest (0.26) at −0.35 eV."]}, "run_times": {"this_property": ["Our DFT code, r²SCAN single point with density of states (9 atoms, 324 k-points, 1,700-point k-mesh for the density of states): 37 s on 16 vCPUs (AMD EPYC)."]}}